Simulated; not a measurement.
{"formula": "Mn4FeCo10Ga5", "space_group": "R-3m", "property": "Bader charges", "method": {"name": "r²SCAN, with Bader's analysis of the density", "program": "our DFT code", "known_error": "In our tests on over 100 crystals, our DFT code's and VASP's mean charges of an element differed by 0.01 e in the median, and by about 0.3 e at most, in perchlorates, where our DFT code's match a calculation with all the electrons."}, "notes": ["Sites are numbered by element in the order of the structure's list, and are given only where an element's atoms differ by 0.05 e or more.", "A Bader charge is not an oxidation state: in a salt it's usually smaller, and in an alloy it also counts how the atoms share the space.", "Our own script averages the atoms' charges, and gives any maximum of the density on a bond between two like atoms of a non-metal or metalloid to those atoms.", "Electrons between the atoms, as in an electride, count as an atom's unless the density has a maximum there.", "The remaining notes are on the crystal's structure and ground state.", "r²SCAN can give a metal moments that are too large, or that the real one lacks, and can choose the wrong order."], "caution": "The crystal's structure or ground state is in some doubt; see the notes after the results.", "values": {"mean_charges_e": {"Mn": 0.53, "Fe": 0.34, "Co": -0.35, "Ga": 0.2}, "charges_of_unlike_sites_e": {"Co1": -0.36, "Co2": -0.35, "Co3": -0.39, "Co4": -0.29, "Co5": -0.36}, "mean_basin_volumes_Å3": {"Mn": 10.4, "Fe": 10.6, "Co": 12.0, "Ga": 11.7}}, "structure": {"cell": {"a": 4.024, "c": 49.353}, "sites": [["Mn", "6c", 0, 0, 0.2012], ["Mn", "6c", 0, 0, 0.3997], ["Fe", "3a", 0, 0, 0], ["Co", "6c", 0, 0, 0.0494], ["Co", "6c", 0, 0, 0.1507], ["Co", "6c", 0, 0, 0.2502], ["Co", "6c", 0, 0, 0.3494], ["Co", "6c", 0, 0, 0.4502], ["Ga", "3b", 0, 0, 0.5], ["Ga", "6c", 0, 0, 0.0996], ["Ga", "6c", 0, 0, 0.2996]], "relaxed_in": "r²SCAN", "starting_structure": "a guess, made by putting other elements into another crystal's structure, and relaxing or resizing it with learned potentials"}, "ground_state": {"method": "r²SCAN", "program": "our DFT code", "energy_above_hull_meV_per_atom": 0, "magnetic_order": "antiferromagnetic", "kind_of_order_is_decided_in_this_method": false}, "notes_on_the_results": {"notes": ["The remaining notes are on the crystal's structure and ground state.", "The magnetic order is undecided, since the lowest states are too close to rank with confidence."]}, "run_times": {"this_property": ["Our DFT code, r²SCAN single point with Bader charges (40 atoms, 625 k-points, spin-polarised): 16 min on 16 vCPUs (Intel Xeon)."]}}